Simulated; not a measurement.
{"reaction": "TiF4 + Al(CH3)2Cl → TiClF3 + Al(CH3)2F", "what": "Exchange of ligands in the gas: F on Ti changes places with Cl on the Al of Al(CH3)2Cl.", "about": "One reaction of two uncharged molecules in the gas. The first is a precursor for atomic layer or chemical vapour deposition, a fragment of one or the product of its earlier exchanges, and the other a co-reactant, etchant, by-product or radical that it may meet. Such reactions run where doses overlap, and are only analogues of those on a surface. The reaction was listed by rule, so the same pair may react faster in another way, and its molecules may never have been made. Each is taken as a monomer, though some, such as BH3 and many of Al's, dimerise. Formulas show which atoms are joined, and no multiple bonds.", "method": {"program": "PySCF 2.15.1, in Gaussian basis sets with density fitting. Elements beyond Kr have scalar-relativistic core potentials, and lighter ones no relativity.", "search": "The learned potential OrbMol-v2 searched each molecule's shapes, conformers and spins. It sought the path from random guesses with the bonds half made, and by drawing the free molecules together, and followed each saddle down on both sides. Isomers of one complex are taken to interconvert freely.", "structures": "The lowest few forms of each molecule and the lowest path's saddles were relaxed in ωB97X-D3(BJ), in def2-TZVP with def2-SVP on C and H. So were that path's intermediates, and the reactants' complex and the deepest one where the potential binds them by over 34 kJ/mol, in one whole spin. That functional also gave the harmonic vibrations (by finite differences), the dipoles, the Mayer bond orders and the Hirshfeld charges, whose free atoms are spherical, spin-restricted Hartree–Fock ones.", "energies": "Single points on those structures in def2-TZVPD, with no counterpoise correction. ωB97M-V is the main method, and each molecule has the spin that is lowest in it. Open shells are unrestricted, and so is a singlet saddle, pair's complex or molecule with a partly filled d shell, where ωB97X-D3(BJ) finds that lower. Those states were tested for stability only in that functional, from which the others start. The d⁰ molecules of Cr, Ru and Os were tested too, unless a doubt says otherwise, but are taken as open shells only where all four functionals prefer that by 8 kJ/mol or more, since exact exchange favours it. Other singlet molecules are restricted and untested. r²SCAN has no exact exchange, and usually puts barriers too low. Spin–orbit coupling is left out, but for the levels of free O, OH and halogen atoms, which are from separate first-order PBE0 runs in our DFT code.", "CCSD(T)": "On restricted Hartree–Fock orbitals with a frozen core, in def2-TZVPP, plus MP2's change on going to def2-QZVPP. It isn't extrapolated to a complete basis. Transition metals' outer s and p shells, and the d shells of Ga to Br and In to I, are correlated in these valence bases with no counterpoise correction, which overbinds their saddles and complexes (by up to 26 kJ/mol, or 39%, in a few tests in MP2).", "thermal_terms": "Ideal gases at 1 bar, of rigid rotors with unscaled harmonic vibrations, each in one conformer. The entropy of modes under about 100 cm⁻¹ is damped by Grimme's formula. All the methods share these terms.", "rates": "Transition-state theory from the free reactants over each saddle, with Eckart's tunnelling. That is in series with their meeting, as hard spheres 5 Å across, and with the products' parting, by detailed balance with such a meeting (or for a single product, with its falling apart at kT/h). They're forward rates, in the limit of high pressure, with any complex in a steady state. An error of 10 kJ/mol changes one eightfold at 300 °C. The shared entropies' error can be tenfold too, and isn't in the spread."}, "known_errors": ["Against measurements on small molecules, ωB97M-V missed three of our five marks. Its reaction enthalpies are off by 7 kJ/mol on average (8%) in 27 cases with no transition metal, which passed, and by 20 (24%) in 14 with one, which missed. Its 16 rates of abstraction are off threefold on average, which passed. Its 12 other rates are off twentyfold, and their changes between like cases by 106%, which missed. The worst are its only two of transition metals: Ti(NMe2)4 with NH3 is ten million times too slow, for no known reason, and Fe(CO)4 with H2, which changes spin, 20,000 times too fast. Its 20 activation energies are off by 7 kJ/mol (42%), which missed. In that order CCSD(T), which lacks that Ti case, is off by 6%, 16%, elevenfold, eightfold and 21%. Four more cases have no calculated rate. Nearly all the rates are of silanes and germanes, and none is of Mo, W, Ru, Rh or Ir, nor of an exchange between centres, a silylation, an addition to an oxo or a transfer of O.", "In 47 random cases with a rate, most of them small, a separate search from other random starts gave one over ten times higher in 1 (2%), by 300,000 times, and over ten times lower in 2.", "DFT refines only the potential's lowest saddle for a stage, unless that fails. "], "molecules": {"TiF4": {"spin": "singlet", "reacting_bonds": ["Ti–F 1.74 Å, order 0.98"], "dipole_D": 0.0, "symmetry_number": 12}, "Al(CH3)2Cl": {"spin": "singlet", "reacting_bonds": ["Al–Cl 2.11 Å, order 1.14"], "charges_e": ["Al +0.58"], "dipole_D": 2.18, "symmetry_number": 2}, "TiClF3": {"spin": "singlet", "reacting_bonds": ["Ti–Cl 2.17 Å, order 1.12"], "dipole_D": 0.09, "symmetry_number": 3}, "Al(CH3)2F": {"spin": "singlet", "reacting_bonds": ["Al–F 1.67 Å, order 1.06"], "charges_e": ["Al +0.65"], "dipole_D": 1.97, "symmetry_number": 2}}, "reaction_enthalpy_at_298_K_kJ_mol": {"ωB97M-V": 6.6, "PW6B95-D3(BJ)": 2.1, "PBE0-D3(BJ)": 6.4, "r²SCAN-D4": 3.9, "CCSD(T)": -1.5, "range": "8.1 kJ/mol, of values near zero", "signs": "too near zero to tell"}, "of_which_zero_point_kJ_mol": -0.2, "reaction_entropy_at_298_K_J_mol_K": 13.9, "ωB97M-V_reaction_free_energy_at_1_bar_kJ_mol": {"100 °C": 1.4, "200 °C": 0.0, "300 °C": -1.4, "400 °C": -2.7}, "paths": [{"whole_spin": "singlet", "tries": 64, "path": "The lowest found. A lower one may exist.", "stages": [{"no_barrier": "On the potential the free reactants can fall together into an intermediate with both the old and the new bonds with no barrier. ωB97X-D3(BJ) single points at 23 places on that approach, from +1 to -109 kJ/mol over those molecules in their lowest spins, show none over 4 kJ/mol, though one between two of them wouldn't show, and that functional and basis tend to bind more than ωB97M-V does."}, {"no_barrier": "On the potential the free products can fall together into an intermediate with both the old and the new bonds with no barrier. ωB97X-D3(BJ) single points at 19 places on that approach, from +1 to -114 kJ/mol over those molecules in their lowest spins, show none over 4 kJ/mol, though one between two of them wouldn't show, and that functional and basis tend to bind more than ωB97M-V does."}], "lowest_complexes_found": [{"what": "the products' complex", "enthalpy_over_the_free_reactants_at_298_K_kJ_mol": {"ωB97M-V": -97.3, "PW6B95-D3(BJ)": -102.8, "PBE0-D3(BJ)": -92.2, "r²SCAN-D4": -105.5, "range": "13.3 kJ/mol, 13% of their mean size", "signs": "agree"}, "entropy_at_298_K_J_mol_K": -167.6, "parting": ["Ti–F 1.99 Å, order 0.44", "Al–Cl 4.10 Å, order 0.00"], "forming": ["Ti–Cl 2.16 Å, order 1.19", "Al–F 1.83 Å, order 0.55"], "other_bonds_between_the_two": ["F–Al 1.83 Å, order 0.54"], "charge_on_the_first_reactants_atoms_e": -0.1}, {"what": "an intermediate with both the old and the new bonds", "enthalpy_over_the_free_reactants_at_298_K_kJ_mol": {"ωB97M-V": -85.6, "PW6B95-D3(BJ)": -87.9, "PBE0-D3(BJ)": -82.4, "r²SCAN-D4": -91.1, "range": "8.7 kJ/mol, 10% of their mean size", "signs": "agree"}, "entropy_at_298_K_J_mol_K": -165.6, "parting": ["Ti–F 2.03 Å, order 0.39", "Al–Cl 2.34 Å, order 0.52"], "forming": ["Ti–Cl 2.38 Å, order 0.70", "Al–F 1.80 Å, order 0.59"], "charge_on_the_first_reactants_atoms_e": -0.09}, {"what": "the reactants' complex", "enthalpy_over_the_free_reactants_at_298_K_kJ_mol": {"ωB97M-V": -48.9, "PW6B95-D3(BJ)": -51.6, "PBE0-D3(BJ)": -47.5, "r²SCAN-D4": -56.3, "range": "8.8 kJ/mol, 17% of their mean size", "signs": "agree"}, "entropy_at_298_K_J_mol_K": -171.5, "parting": ["Ti–F 2.03 Å, order 0.36", "Al–Cl 2.11 Å, order 1.18"], "forming": ["Ti–Cl 4.25 Å, order 0.00", "Al–F 1.76 Å, order 0.67"], "other_bonds_between_the_two": ["Ti–C 2.24 Å, order 0.71"], "charge_on_the_first_reactants_atoms_e": -0.09}]}], "rates": {"no_saddle": "The methods enter only by the reaction's free energy, so their agreement says nothing of the rate's error.", "°C": [100, 200, 300, 400], "log10_rate_constant_cm3_per_molecule_and_s": {"ωB97M-V": [-9.9, -9.8, -9.7, -9.6], "PW6B95-D3(BJ)": [-9.7, -9.6, -9.5, -9.5], "PBE0-D3(BJ)": [-9.9, -9.8, -9.7, -9.6], "r²SCAN-D4": [-9.7, -9.6, -9.6, -9.5], "CCSD(T)": [-9.6, -9.5, -9.5, -9.4], "range": [0.3, 0.3, 0.2, 0.2]}, "ωB97M-V_log10_chance_per_collision": [-0.4, -0.3, -0.2, -0.2], "ωB97M-V_limited_at_300_°C_by": "the reactants' meeting, so this is only a ceiling, and the need to line up can make the real rate far lower"}, "run_times": ["search over shapes, conformers and spins, with the learned potential OrbMol-v2, 4 runs (5 to 10 atoms): 16 to 28 s each on 4 vCPUs (AMD EPYC).", "ωB97X-D3(BJ) relaxations and vibrations, and single points in four functionals, in PySCF, 2 runs (5 atoms): 105 to 138 s each on 8 vCPUs (AMD EPYC).", "ωB97X-D3(BJ) relaxations and vibrations, and single points in four functionals, in PySCF, 2 runs (10 atoms): 127 to 141 s each on 4 vCPUs (AMD EPYC).", "search for a reaction's path, with the learned potential OrbMol-v2 (15 atoms): 176 s on 16 vCPUs (Intel Xeon).", "ωB97X-D3(BJ) single points along a path, in PySCF, 2 runs (15 atoms): 296 to 350 s each on 16 vCPUs (AMD EPYC, Intel Xeon).", "ωB97X-D3(BJ) relaxation of a complex, its vibrations, and single points in four functionals, in PySCF, 3 runs (15 atoms): 713 to 952 s each on 16 vCPUs (AMD EPYC, Intel Xeon).", "CCSD(T) in a triple-zeta basis, and MP2 in that and a quadruple-zeta one, in PySCF, 4 runs (5 to 10 atoms): 162 to 285 s each on 8 vCPUs (AMD EPYC)."]}